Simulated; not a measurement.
{"material": "Fm-3m LaMg₃(100) on P2/c ZnWO₄(110)", "family": "metals on semiconductors and insulators", "design": {"substrate": "ZnWO4", "film": "LaMg3", "fit": 1}, "method": "One abrupt interface between two stoichiometric slabs in vacuum, at 0 K, with the film strained to the substrate. Indices are on the axes of each space group's standard setting. Each crystal was relaxed beforehand in r²SCAN+rVV10 in VASP. The learned potential PET-MAD ranked its faces and endings, and with D3 chose the arrangement, and but for magnetic metals and some other magnets set the film's thinning and inner displacements and each slab's far face, which DFT holds as they are. r²SCAN+rVV10 in our DFT code (PAW, 480 eV, dipole correction) relaxed up to 6 Å on each side of the interface, and the same atoms of each slab alone, for up to three pairs of endings. The values are those of the pair with the highest work of separation less the cost of its two cuts, which is the potential's less what the bare slabs gain in DFT. Band edges are those of the unstrained bulk crystals in HSE06, plus any spin–orbit shift from r²SCAN in VASP, lined up by the atoms' potentials in each slab's middle, and followed to the interface along any field there.", "check_against_measurements": {"summary": "The barriers were compared with published measurements on 249 pairs, whatever face was measured and with a pair's two barriers related by its measured gap, and were 0.45 eV off for electrons and 0.53 for holes (root mean square), with the largest misses on wide gaps. Their differences between two substrates under one metal beat predicting none, though for electrons only narrowly without the gaps of over 5 eV, but those between two metals on one substrate didn't: they were 0.44 eV off against 0.38, though 70% of those measured at 0.2 eV or more had the right sign. The works were compared with those of 62 pairs, mostly from liquid drops on ceramics or glass and then raised by 28% (the median by which the solid metals' calculated surface energies exceed their liquids' measured surface tensions), and were 0.76 J/m² too high on average, most of all on nitrides, SiC and diamond, and their differences were worse than predicting none (1.04 against 0.54 J/m²). The dipole is unchecked. Where two metals' barriers were calculated to differ by 0.65 eV or more, the measured difference was typically a third of that, so a ranking of metals is the calculation's, and may not hold in real contacts. The 25 electron barriers that were calculated at 0.6 eV or less, with 1.5 eV or more for holes, were 0.5 eV too low on average. About a fifth of the library was added after this comparison: most of its magnets, ordered alloys and semimetals, every crystal of over 24 atoms, and those with Pr, Nd or a noble gas. Eleven electron barriers with those metals, seven of them Cr's, were then 0.77 eV off, or 0.43 without Cr on BN, which was 2.2 eV too low. Three more were stopped unfinished.", "properties": {"electron barrier": {"bar": "missed, with an error in a change of substrate of 0.63 eV, against a bar of 0.40 and 1.31 for predicting no change", "least_change_taken_as_resolved": "0.65 eV"}, "hole barrier": {"bar": "missed, with an error in a change of substrate of 0.80 eV, against a bar of 0.40 and 1.71 for predicting no change", "least_change_taken_as_resolved": "0.8 eV"}}, "failed": {"a barrier's change between two metals on one substrate": "an error of 0.44 eV, against a bar of 0.40 and 0.38 for predicting no change", "work of separation": "an error in a change of 1.04 J/m², against a bar of 0.45 and 0.54 for predicting no change"}}, "known_limit": "Against measurements of liquid metals on crystals with a gap, this method's works of separation did worse than predicting no change. They are those of ideal, clean faces, and can be many times the measured ones, above all on diamond, SiC and nitrides.", "warnings": ["Nothing tests how far the two crystals would react in time, or whether this interface could be grown. Other faces, endings or oxygen contents can give very different values."], "caution": "Some of these results are doubtful; see the notes after them.", "substrate": {"formula": "ZnWO4", "space_group": "P2/c", "lattice_lengths_A": [4.661, 5.689, 4.908], "face": "(110)", "cells_in_the_ending": 1, "outer_planes_before_relaxing": "O, O at 1.1 Å, ZnWO₂ at 1.8 Å, ZnWO₂ at 2.8 Å (the cut goes through a plane of O₂, and leaves it partly filled, with O)", "on_the_relaxed_bare_face": "each element's outermost atom lies at a depth of 0.0 Å for O, 1.5 Å for W and 2.1 Å for Zn", "hse06_gap_eV": 4.35, "r2scan_rvv10_gap_without_spin_orbit_coupling_eV": 3.26, "spin_orbit_coupling_included": true, "bare_ionisation_energy_eV": 9.55, "bare_electron_affinity_eV": 5.2}, "film": {"formula": "LaMg3", "space_group": "Fm-3m", "lattice_lengths_A": [7.47, 7.47, 7.47], "face": "(100)", "cells_in_the_ending": 1, "outer_planes_before_relaxing": "LaMg, Mg₂ at 1.9 Å", "on_the_relaxed_bare_face": "each element's outermost atom lies at a depth of 0.0 Å for La and 0.3 Å for Mg", "note": "The lattice lengths are the unstrained crystal's, and the bare levels the strained film's.", "bare_work_function_eV": 3.13}, "fit": "4 cells of LaMg₃(100) on 3 of ZnWO₄(110), with [001] along [1-10], in 108.3 Å² and 244 atoms; the film is strained by −1.2% and −1.8% in the plane and +1.7% along its normal", "values": {"electron_barrier_eV": 0.5, "hole_barrier_eV": 3.85, "work_of_separation_J_per_m2": 2.32, "shortest_distance_across_A": 1.97, "interface_dipole_eV": -2.58}, "standard_errors": {"work_of_separation_J_per_m2": 0.01, "electron_barrier_eV": 0.11, "hole_barrier_eV": 0.11, "interface_dipole_eV": 0.21}, "definitions": {"electron_barrier_eV": "The substrate's conduction edge less the Fermi level.", "hole_barrier_eV": "The Fermi level less the substrate's valence edge.", "work_of_separation_J_per_m2": "The energy to part the interface into two relaxed slabs, with the film still strained.", "shortest_distance_across_A": "The shortest distance between an atom of the substrate and one of the film.", "interface_dipole_eV": "How far joining raises the film's levels against the substrate's, from where a common vacuum level puts them.", "standard_errors": "Rough allowances for tied endings, a field in a slab, charge in r²SCAN's bands or a semimetal's gap on the k-mesh. They aren't statistical, and leave out the method's own error."}, "search": ["the learned potential PET-MAD, with D3's dispersion, relaxed 32 placings of 4 pairs of endings, and has a work of separation of 2.46 J/m² for this one", "ZnWO₄ ends, before relaxing and in one cell of its face, in O, O at 1.1 Å, ZnWO₂ at 1.8 Å, ZnWO₂ at 2.8 Å (the cut goes through a plane of O₂, and leaves it partly filled, with O)", "LaMg₃ ends, before relaxing and in one cell of its face, in LaMg, Mg₂ at 1.9 Å"], "other_endings": ["in the same DFT with LaMg₃ ending in Mg₂, LaMg at 1.9 Å, which ranks 0.03 J/m² behind: electron barrier 0.28 eV, hole barrier 4.07 eV, dipole −2.16 eV and work of separation 2.29 J/m², with a bare work function of 3.32 eV for LaMg₃ and Mg–O nearest across (its joined cell's furthest atom, of Mg, moved 1.11 Å; less sure, for charge in r²SCAN's own bands)", "in the same DFT with ZnWO₄ ending in ZnWO₂, O₂ at 0.8 Å, O₂ at 2.0 Å, ZnWO₂ at 2.7 Å, which ranks 0.49 J/m² behind: electron barrier 0.18 eV, hole barrier 4.17 eV, dipole −2.02 eV and work of separation 1.89 J/m², with a bare ionisation energy of 9.32 eV for ZnWO₄ and Mg–O nearest across (its joined cell's furthest atom, of La, moved 1.80 Å; less sure, for charge in r²SCAN's own bands, a rearranged joined cell and the start of a reaction or of mixing)", "another pair of endings ties with the first, in this ranking or in the potential's alone, so its values could have come first"], "bonding": "shortest distance across 1.97 Å (Mg–O, the film's atom first); contacts within 1.17 times their covalent radii and 0.7 Å of both atoms' shortest: Mg–O 11.1 per nm² at 1.97–2.33 Å, La–O 9.2 per nm² at 2.28–2.52 Å, La–Zn 2.8 per nm² at 2.95–3.06 Å", "structure": {"cell_A": [[-0.039, 7.354, 0.0], [-14.725, 0.0, 0.0], [0.0, 0.0, 46.08]], "symbols": "O O W Zn O O O O Zn W O O O O W Zn O O O O Zn W O O O O W Zn O O O O Zn W O O O O W Zn O O O O Zn W O O O O W Zn O O O O Zn W O O O O W Zn O O O O Zn W O O O O W Zn O O O O Zn W O O O O W Zn O O O O Zn W O O O O W Zn O O O O Zn W O O O O W Zn O O O O Zn W O O O O W Zn O O O O Zn W O O O O W Zn O O O O Zn W O O O O W Zn O O O O Zn W O O O O W Zn O O O O Zn W O O O O W Zn O O O O Zn W O O Mg Mg La Mg Mg Mg La Mg Mg Mg La Mg Mg Mg La Mg Mg Mg La Mg Mg Mg La Mg Mg Mg La Mg Mg Mg La Mg Mg Mg La Mg Mg Mg La Mg Mg Mg La Mg Mg Mg La Mg Mg Mg La Mg Mg Mg La Mg Mg Mg La Mg Mg Mg La Mg", "substrate_atoms": 180, "positions_from_the_learned_potential_A": [[-9.08, 0.32, 6.52], [-6.92, 6.49, 7.75], [-8.4, 0.09, 8.05], [-8.39, 3.78, 8.63], [-7.72, 1.82, 8.4], [-9.29, 5.5, 8.43], [-5.07, 0.37, 9.23], [-6.59, 4.18, 9.23], [-6.12, 2.01, 9.6], [-6.0, 5.89, 9.52], [-7.51, 6.78, 10.14], [-9.28, 3.03, 10.25], [-5.27, 5.7, 11.16], [-6.99, 1.99, 11.38], [-8.53, 2.97, 11.9], [-8.52, 6.64, 11.84], [-7.77, 4.57, 12.08], [-9.44, 1.06, 12.14], [-5.17, 3.28, 12.94], [-6.86, 7.1, 12.97], [-6.1, 5.06, 13.17], [-6.08, 1.37, 13.19], [-7.63, 2.35, 13.7], [-9.31, 6.03, 13.85], [-5.34, 1.26, 14.82], [-7.02, 4.94, 14.97], [-8.57, 5.93, 15.48], [-8.55, 2.23, 15.5], [-7.79, 0.19, 15.7], [-9.47, 4.02, 15.73], [-5.21, 6.23, 16.54], [-6.86, 2.7, 16.57], [-6.1, 0.66, 16.78], [-6.12, 4.32, 16.8], [-7.67, 5.3, 17.3], [-9.31, 1.63, 17.45], [-5.37, 4.22, 18.43], [-7.02, 0.54, 18.58], [-8.57, 1.53, 19.08], [-8.59, 5.18, 19.1], [-7.83, 3.15, 19.3], [-9.51, 6.97, 19.34], [-5.2, 1.85, 20.15], [-6.9, 5.69, 20.18], [-6.14, 3.64, 20.24], [-6.16, 7.3, 20.35], [-7.65, 0.92, 20.91], [-9.31, 4.57, 21.2], [-5.41, 7.25, 22.03], [-6.98, 3.59, 22.01], [-8.49, 4.5, 22.88], [-8.58, 0.68, 22.61], [-7.86, 6.2, 23.16], [-9.46, 2.48, 22.97], [-5.29, 4.91, 23.94], [-7.22, 1.5, 24.01], [-6.04, 6.89, 23.9], [-6.48, 3.25, 23.88], [-7.94, 4.11, 25.02], [-5.56, 2.99, 25.83], [-4.18, 0.32, 6.52], [-2.01, 6.49, 7.75], [-3.49, 0.09, 8.05], [-3.48, 3.78, 8.63], [-2.82, 1.82, 8.4], [-4.38, 5.5, 8.43], [-0.16, 0.37, 9.23], [-1.68, 4.18, 9.23], [-1.21, 2.01, 9.6], [-1.09, 5.89, 9.52], [-2.6, 6.78, 10.14], [-4.38, 3.03, 10.25], [-0.36, 5.7, 11.16], [-2.08, 1.99, 11.38], [-3.63, 2.97, 11.9], [-3.61, 6.64, 11.84], [-2.86, 4.57, 12.08], [-4.53, 1.06, 12.14], [-0.27, 3.28, 12.94], [-1.95, 7.1, 12.97], [-1.19, 5.06, 13.17], [-1.17, 1.37, 13.19], [-2.72, 2.35, 13.7], [-4.4, 6.03, 13.85], [-0.43, 1.26, 14.82], [-2.11, 4.94, 14.97], [-3.66, 5.93, 15.48], [-3.64, 2.23, 15.5], [-2.88, 0.19, 15.7], [-4.56, 4.02, 15.73], [-0.31, 6.23, 16.54], [-1.95, 2.7, 16.57], [-1.19, 0.66, 16.78], [-1.21, 4.32, 16.8], [-2.76, 5.3, 17.3], [-4.4, 1.63, 17.45], [-0.47, 4.22, 18.43], [-2.11, 0.54, 18.58], [-3.66, 1.53, 19.08], [-3.68, 5.18, 19.1], [-2.92, 3.15, 19.3], [-4.6, 6.97, 19.34], [-0.31, 1.81, 20.17], [-2.04, 5.65, 20.18], [-1.23, 3.61, 20.27], [-1.27, 7.26, 20.34], [-2.76, 0.92, 20.89], [-4.48, 4.61, 21.1], [-0.68, 7.13, 22.05], [-2.17, 3.53, 22.26], [-3.82, 4.36, 22.71], [-3.63, 0.73, 22.6], [-3.09, 6.05, 23.24], [-4.63, 2.57, 23.13], [-0.45, 4.94, 24.11], [-2.29, 1.31, 24.02], [-1.17, 6.94, 24.05], [-1.21, 3.08, 23.92], [-2.92, 3.82, 24.72], [-0.53, 2.92, 25.78], [-13.99, 0.32, 6.52], [-11.83, 6.49, 7.75], [-13.31, 0.09, 8.05], [-13.3, 3.78, 8.63], [-12.63, 1.82, 8.4], [-14.2, 5.5, 8.43], [-9.97, 0.37, 9.23], [-11.5, 4.18, 9.23], [-11.02, 2.01, 9.6], [-10.9, 5.89, 9.52], [-12.42, 6.78, 10.14], [-14.19, 3.03, 10.25], [-10.17, 5.7, 11.16], [-11.89, 1.99, 11.38], [-13.44, 2.97, 11.9], [-13.43, 6.64, 11.84], [-12.68, 4.57, 12.08], [-14.35, 1.06, 12.14], [-10.08, 3.28, 12.94], [-11.77, 7.1, 12.97], [-11.0, 5.06, 13.17], [-10.99, 1.37, 13.19], [-12.54, 2.35, 13.7], [-14.22, 6.03, 13.85], [-10.24, 1.26, 14.82], [-11.93, 4.94, 14.97], [-13.48, 5.93, 15.48], [-13.46, 2.23, 15.5], [-12.7, 0.19, 15.7], [-14.38, 4.02, 15.73], [-10.12, 6.23, 16.54], [-11.77, 2.7, 16.57], [-11.0, 0.66, 16.78], [-11.02, 4.32, 16.8], [-12.58, 5.3, 17.3], [-14.22, 1.63, 17.45], [-10.28, 4.22, 18.43], [-11.93, 0.54, 18.58], [-13.48, 1.53, 19.08], [-13.5, 5.18, 19.1], [-12.74, 3.15, 19.3], [-14.42, 6.97, 19.34], [-10.11, 1.84, 20.16], [-11.84, 5.66, 20.22], [-10.97, 3.7, 20.35], [-11.05, 7.25, 20.4], [-12.57, 0.89, 20.88], [-14.43, 4.46, 21.22], [-10.35, 7.16, 22.06], [-12.03, 3.45, 22.16], [-13.81, 4.21, 22.87], [-13.52, 0.4, 22.45], [-12.99, 5.99, 23.14], [-14.34, 2.15, 23.22], [-10.29, 4.69, 23.84], [-11.95, 1.14, 23.65], [-11.38, 6.49, 24.13], [-11.11, 2.81, 23.66], [-12.74, 3.7, 24.66], [-10.72, 2.4, 25.53], [-1.19, 2.87, 39.56], [-12.22, 2.88, 39.56], [-14.08, 4.71, 37.55], [-14.06, 1.03, 37.56], [-12.23, 2.87, 35.68], [-1.18, 2.87, 35.67], [-14.06, 1.03, 33.83], [-14.08, 4.7, 33.83], [-1.19, 2.87, 31.93], [-12.23, 2.87, 31.92], [-14.18, 4.73, 29.97], [-14.1, 1.05, 30.02], [-12.2, 2.89, 28.36], [-1.33, 2.87, 27.61], [-13.43, 1.44, 25.52], [-14.09, 4.74, 25.89], [-8.55, 2.87, 39.56], [-4.86, 2.88, 39.56], [-6.72, 4.71, 37.55], [-6.7, 1.03, 37.56], [-4.87, 2.87, 35.68], [-8.54, 2.87, 35.67], [-6.7, 1.03, 33.83], [-6.72, 4.7, 33.83], [-8.55, 2.87, 31.93], [-4.87, 2.87, 31.92], [-6.63, 4.69, 30.13], [-6.65, 1.05, 30.15], [-4.69, 2.95, 27.95], [-8.55, 2.82, 28.56], [-6.89, 1.06, 26.34], [-6.74, 4.64, 26.59], [-4.89, 6.54, 39.56], [-1.2, 6.55, 39.56], [-3.02, 1.03, 37.55], [-3.03, 4.71, 37.56], [-1.2, 6.55, 35.68], [-4.88, 6.55, 35.67], [-3.04, 4.7, 33.83], [-3.02, 1.03, 33.83], [-4.89, 6.54, 31.93], [-1.21, 6.54, 31.92], [-2.95, 1.08, 30.02], [-2.99, 4.77, 29.95], [-1.03, 6.79, 27.8], [-4.98, 6.67, 28.32], [-3.56, 5.83, 25.6], [-3.87, 2.1, 25.05], [-12.25, 6.54, 39.56], [-8.56, 6.55, 39.56], [-10.38, 1.03, 37.55], [-10.4, 4.71, 37.56], [-8.57, 6.55, 35.68], [-12.24, 6.55, 35.67], [-10.4, 4.7, 33.83], [-10.38, 1.03, 33.83], [-12.25, 6.54, 31.93], [-8.57, 6.54, 31.92], [-10.46, 0.94, 30.12], [-10.44, 4.71, 30.14], [-8.52, 6.49, 28.43], [-12.38, 6.53, 28.0], [-10.03, 4.56, 26.2], [-10.29, 0.83, 26.64]], "relaxed_positions_A": [[-9.08, 0.32, 6.52], [-6.92, 6.49, 7.75], [-8.4, 0.09, 8.05], [-8.39, 3.78, 8.63], [-7.72, 1.82, 8.4], [-9.29, 5.5, 8.43], [-5.07, 0.37, 9.23], [-6.59, 4.18, 9.23], [-6.12, 2.01, 9.6], [-6.0, 5.89, 9.52], [-7.51, 6.78, 10.14], [-9.28, 3.03, 10.25], [-5.27, 5.7, 11.16], [-6.99, 1.99, 11.38], [-8.53, 2.97, 11.9], [-8.52, 6.64, 11.84], [-7.77, 4.57, 12.08], [-9.44, 1.06, 12.14], [-5.17, 3.28, 12.94], [-6.86, 7.1, 12.97], [-6.1, 5.06, 13.17], [-6.08, 1.37, 13.19], [-7.63, 2.35, 13.7], [-9.31, 6.03, 13.85], [-5.34, 1.26, 14.82], [-7.02, 4.94, 14.97], [-8.57, 5.93, 15.48], [-8.55, 2.23, 15.5], [-7.79, 0.19, 15.7], [-9.47, 4.02, 15.73], [-5.21, 6.23, 16.54], [-6.86, 2.7, 16.57], [-6.1, 0.66, 16.78], [-6.12, 4.32, 16.8], [-7.67, 5.3, 17.3], [-9.31, 1.63, 17.45], [-5.37, 4.22, 18.43], [-7.02, 0.54, 18.58], [-8.57, 1.53, 19.08], [-8.59, 5.18, 19.1], [-7.83, 3.15, 19.3], [-9.51, 6.97, 19.34], [-5.2, 1.84, 20.14], [-6.89, 5.68, 20.18], [-6.15, 3.61, 20.25], [-6.16, 7.29, 20.39], [-7.66, 0.91, 20.91], [-9.31, 4.58, 21.16], [-5.42, 7.24, 22.04], [-7.01, 3.52, 21.98], [-8.51, 4.46, 22.9], [-8.57, 0.65, 22.67], [-7.87, 6.18, 23.14], [-9.54, 2.44, 22.98], [-5.35, 4.83, 23.83], [-7.25, 1.47, 24.07], [-6.0, 6.76, 23.93], [-6.54, 3.23, 23.83], [-7.84, 4.17, 25.04], [-5.56, 2.95, 25.8], [-4.18, 0.32, 6.52], [-2.01, 6.49, 7.75], [-3.49, 0.09, 8.05], [-3.48, 3.78, 8.63], [-2.82, 1.82, 8.4], [-4.38, 5.5, 8.43], [-0.16, 0.37, 9.23], [-1.68, 4.18, 9.23], [-1.21, 2.01, 9.6], [-1.09, 5.89, 9.52], [-2.6, 6.78, 10.14], [-4.38, 3.03, 10.25], [-0.36, 5.7, 11.16], [-2.08, 1.99, 11.38], [-3.63, 2.97, 11.9], [-3.61, 6.64, 11.84], [-2.86, 4.57, 12.08], [-4.53, 1.06, 12.14], [-0.27, 3.28, 12.94], [-1.95, 7.1, 12.97], [-1.19, 5.06, 13.17], [-1.17, 1.37, 13.19], [-2.72, 2.35, 13.7], [-4.4, 6.03, 13.85], [-0.43, 1.26, 14.82], [-2.11, 4.94, 14.97], [-3.66, 5.93, 15.48], [-3.64, 2.23, 15.5], [-2.88, 0.19, 15.7], [-4.56, 4.02, 15.73], [-0.31, 6.23, 16.54], [-1.95, 2.7, 16.57], [-1.19, 0.66, 16.78], [-1.21, 4.32, 16.8], [-2.76, 5.3, 17.3], [-4.4, 1.63, 17.45], [-0.47, 4.22, 18.43], [-2.11, 0.54, 18.58], [-3.66, 1.53, 19.08], [-3.68, 5.18, 19.1], [-2.92, 3.15, 19.3], [-4.6, 6.97, 19.34], [-0.3, 1.81, 20.16], [-2.03, 5.66, 20.18], [-1.23, 3.6, 20.36], [-1.25, 7.25, 20.39], [-2.76, 0.92, 20.89], [-4.48, 4.55, 21.03], [-0.64, 7.17, 22.06], [-2.21, 3.47, 22.26], [-3.84, 4.32, 22.65], [-3.58, 0.73, 22.62], [-3.19, 6.01, 23.07], [-4.64, 2.53, 23.12], [-0.54, 5.13, 24.18], [-2.33, 1.18, 24.15], [-0.65, 7.32, 24.3], [-1.13, 3.16, 23.95], [-2.92, 3.89, 24.7], [-0.47, 3.06, 25.82], [-13.99, 0.32, 6.52], [-11.83, 6.49, 7.75], [-13.31, 0.09, 8.05], [-13.3, 3.78, 8.63], [-12.63, 1.82, 8.4], [-14.2, 5.5, 8.43], [-9.97, 0.37, 9.23], [-11.5, 4.18, 9.23], [-11.02, 2.01, 9.6], [-10.9, 5.89, 9.52], [-12.42, 6.78, 10.14], [-14.19, 3.03, 10.25], [-10.17, 5.7, 11.16], [-11.89, 1.99, 11.38], [-13.44, 2.97, 11.9], [-13.43, 6.64, 11.84], [-12.68, 4.57, 12.08], [-14.35, 1.06, 12.14], [-10.08, 3.28, 12.94], [-11.77, 7.1, 12.97], [-11.0, 5.06, 13.17], [-10.99, 1.37, 13.19], [-12.54, 2.35, 13.7], [-14.22, 6.03, 13.85], [-10.24, 1.26, 14.82], [-11.93, 4.94, 14.97], [-13.48, 5.93, 15.48], [-13.46, 2.23, 15.5], [-12.7, 0.19, 15.7], [-14.38, 4.02, 15.73], [-10.12, 6.23, 16.54], [-11.77, 2.7, 16.57], [-11.0, 0.66, 16.78], [-11.02, 4.32, 16.8], [-12.58, 5.3, 17.3], [-14.22, 1.63, 17.45], [-10.28, 4.22, 18.43], [-11.93, 0.54, 18.58], [-13.48, 1.53, 19.08], [-13.5, 5.18, 19.1], [-12.74, 3.15, 19.3], [-14.42, 6.97, 19.34], [-10.11, 1.83, 20.15], [-11.84, 5.66, 20.21], [-10.95, 3.71, 20.43], [-11.04, 7.25, 20.42], [-12.55, 0.91, 20.87], [-14.43, 4.51, 21.2], [-10.35, 7.19, 22.05], [-12.07, 3.49, 22.19], [-13.9, 4.3, 22.93], [-13.47, 0.51, 22.51], [-13.01, 6.06, 23.15], [-14.43, 2.25, 23.05], [-10.29, 4.72, 23.89], [-12.0, 1.23, 23.77], [-11.56, 6.53, 24.37], [-11.16, 2.89, 23.68], [-12.78, 3.79, 24.63], [-10.74, 2.55, 25.57], [-1.02, 2.96, 39.61], [-12.06, 2.97, 39.6], [-13.91, 4.81, 37.59], [-13.89, 1.12, 37.61], [-12.06, 2.96, 35.73], [-1.01, 2.96, 35.71], [-13.89, 1.12, 33.87], [-13.91, 4.8, 33.87], [-1.02, 2.96, 31.97], [-12.06, 2.96, 31.97], [-14.01, 4.81, 29.97], [-13.91, 1.16, 30.04], [-11.93, 3.06, 28.44], [-1.28, 2.98, 27.64], [-13.3, 1.65, 25.85], [-14.04, 4.91, 25.89], [-8.38, 2.96, 39.61], [-4.69, 2.97, 39.6], [-6.55, 4.81, 37.59], [-6.53, 1.12, 37.61], [-4.7, 2.96, 35.73], [-8.37, 2.96, 35.71], [-6.53, 1.12, 33.87], [-6.55, 4.8, 33.87], [-8.38, 2.96, 31.97], [-4.7, 2.96, 31.97], [-6.45, 4.81, 30.07], [-6.47, 1.12, 30.15], [-4.59, 2.97, 27.92], [-8.39, 2.93, 28.58], [-6.79, 1.03, 26.34], [-6.5, 4.7, 26.5], [-4.72, 6.64, 39.61], [-1.03, 6.65, 39.6], [-2.85, 1.13, 37.59], [-2.87, 4.8, 37.61], [-1.04, 6.64, 35.73], [-4.71, 6.64, 35.71], [-2.87, 4.8, 33.87], [-2.85, 1.12, 33.87], [-4.72, 6.64, 31.97], [-1.04, 6.64, 31.97], [-2.81, 1.18, 30.02], [-2.82, 4.84, 29.96], [-0.84, 6.9, 27.9], [-4.71, 6.71, 28.23], [-3.07, 6.05, 25.41], [-3.85, 2.18, 25.02], [-12.08, 6.64, 39.61], [-8.39, 6.65, 39.6], [-10.21, 1.13, 37.59], [-10.23, 4.8, 37.61], [-8.4, 6.64, 35.73], [-12.07, 6.64, 35.71], [-10.23, 4.8, 33.87], [-10.21, 1.12, 33.87], [-12.08, 6.64, 31.97], [-8.4, 6.64, 31.97], [-10.28, 1.03, 30.12], [-10.25, 4.82, 30.22], [-8.41, 6.56, 28.47], [-12.17, 6.56, 28.06], [-9.88, 4.7, 26.2], [-10.16, 0.99, 26.67]], "largest_force_eV_per_A": 0.044}, "notes_on_the_results": {"warnings": ["ZnWO₄'s bare levels, and so the dipole, are those of its partly filled plane, and may be far from a real surface's. So may the line-up, where the crystals hardly bond.", "The joined cell has rearranged, moving an atom of Mg in LaMg₃ by 1.9 Å, and another search could end elsewhere."]}, "run_times": ["structure search with the learned potential PET-MAD and D3 (244 atoms): 1,649 s on 16 vCPUs (AMD EPYC).", "r²SCAN+rVV10 potentials and edges of a bulk crystal in our DFT code (12 atoms): 11 s on 16 vCPUs (Intel Xeon).", "HSE06 band edges of a bulk crystal in our DFT code (12 atoms): 9 s on 16 vCPUs (AMD EPYC).", "r²SCAN+rVV10 relaxation of a slab in our DFT code, 7 runs (64 to 244 atoms): 33 to 2,546 s each on 16 vCPUs (AMD EPYC).", "r²SCAN+rVV10 single point of a slab in our DFT code, 7 runs (64 to 244 atoms): 31 to 474 s each on 16 vCPUs (AMD EPYC)."]}